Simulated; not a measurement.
{"formula": "CrPTe", "space_group": "P2_13", "property": "magnetic ground state among collinear orders", "method": {"name": "r²SCAN", "program": "dft", "known_error": "On insulators without a U in our tests, it told rightly whether a magnet has a net moment or is an antiferromagnet in 124 of 135, missed measured ordered moments by 0.4 μB on average, and gave an order to 9 of 22 that really have none. Its competing phases and elements may have used one too. Put on one zero, their energies agreed within 0.13 meV per atom in nine of ten, but about one magnetic run in fifty ended in another state."}, "notes": ["The moments are spins alone, and a site's is that within a sphere whose radius is about 0.4 of its atom's shortest bond.", "The values with spin–orbit coupling rest on a further run, with no atom moved and the spins started along c. All the others leave it out."], "caution": "Some of these results are doubtful; see the notes after them.", "structure": {"cell": {"a": 6.247}, "sites": [["Cr", "4a", 0.024, 0.024, 0.024], ["P", "4a", 0.6148, 0.6148, 0.6148], ["Te", "4a", 0.3833, 0.3833, 0.3833]], "relaxed_in": "r²SCAN", "starting_structure": "a guess, made by putting other elements into a known structure and scaling its cell"}, "values": {"magnetic_order": "ferromagnetic", "kind_of_order_is_decided_in_this_method": true, "net_moment_μB_per_formula_unit": 3.0, "magnetisation_T": 0.57, "site_moments_μB": {"Cr": 2.89, "P": -0.15, "Te": -0.06}, "with_spin_orbit": {"sizes_of_spin_moments_μB": {"Cr": 2.89}, "net_spin_moment_μB_per_formula_unit": 3.0}, "without_it_on_the_same_k_points": {"sizes_of_spin_moments_μB": {"Cr": 2.89}, "net_spin_moment_μB_per_formula_unit": 3.0}, "list_of_orders": [{"order": "parallel spins", "energy_meV_per_magnetic_atom": 0}, {"order": "spins opposed in 1/4 of the Cr–Cr pairs at 4.22 Å and 1/4 at 4.64 Å", "energy_meV_per_magnetic_atom": 46}, {"order": "spins opposed in 1/3 of the Cr–Cr pairs at 4.22 Å and 1/3 at 4.64 Å", "energy_meV_per_magnetic_atom": 56}, {"order": "spins opposed in 1/3 of the Cr–Cr pairs at 4.22 Å and 2/3 at 4.64 Å", "energy_meV_per_magnetic_atom": 73}]}, "ground_state": {"method": "r²SCAN", "program": "dft", "energy_above_hull_meV_per_atom": 61}, "notes_on_the_results": {"notes": ["By their coarse meshes of k-points, the list's energies can be several meV off.", "This is the lowest state found from ten collinear starts. The list's distances and energies, per Cr, are from rougher runs with fewer k-points, on the structure relaxed from parallel spins. With the two compared states relaxed and with the full k-points, the best other state of short period lies 53 meV per Cr higher. An order that turns over less often, as with two layers up and two down, lies closer to parallel spins, at +46 meV per Cr in the rougher runs, but isn't counted as the best other state. The list leaves out further states, from +85 up.", "Without a U, the gap in r²SCAN of a compound with moments on an open d shell can be several times too narrow."]}}